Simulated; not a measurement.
{"series": "Nb clusters on bare β-Mo₂N(001)", "what_changes": "the number of atoms", "about": "These values are gathered from the members' own records, and the series may have further members that aren't given here. A pair of members is compared in the methods that have both. The methods disagree on it if two put it in opposite orders, each by more than any stated margin, and it's otherwise too close to tell if one is within that margin. Signs are counted likewise. A percentage is null where the mean size is within the margin. Agreement between methods doesn't show that they're right.", "quantities": [{"quantity": "binding of the last atom, against a lone adatom, in eV", "methods_and_checks": ["Slab DFT in our DFT code, on the lowest flat and heaped clusters that a search with learned potentials and DFT found. Each semilocal method relaxed those, and any hybrid's or VASP's values are single points. A positive binding is a gain. One that breaks or much stretches a bond of the slab counts as reacted, and is used only where no other was found, or where most clusters react. A cluster is heaped if an atom sits on top of others, or stands over 1.2 Å above one and clearly further from the slab, so an upright one counts. Any other is called flat, and can be tilted, puckered or even three-dimensional. Either may be a saddle. This method missed our own marks against measurements. In r²SCAN+rVV10, dimers' binding on metals had a median error of 47% (0.09 eV; always guessing the measured median gives 34%), too strong in 6 of 14, with the right sign in 10 of 11 changes over 0.1 eV. Lone atoms' binding, nearly all on metals, had a median error of 26% (0.53 eV; always guessing the measured median gives 15%), too strong in 21 of 26, with the right sign in 48 of 62 changes over 0.1 eV. Whether the flat cluster of six is the lower gave the observed wetting in 50 of 59 pairs, and wrongly said 'wets' in 9 and 'does not wet' in 0, while guessing that metals alone are wetted gets 50. No nitride, silica or passivated face was among these. The search can miss a form's lowest cluster, and the slab, its mesh or a sheet's cell can be too small. A search of twice the effort from another seed, on 25 random pairs whose surface mostly stays intact, ended over 0.1 eV lower for 8 of 129 structures and as much higher for 1 (by at most 1.2 eV, or 11% of that one's binding against free atoms). It found 6 forms that the first hadn't, and missed 3. With a denser mesh (and a metal one layer thicker) or a wider sheet, the binding per atom of 12 clusters of four against free atoms moved by at most 0.09 eV (2%). Heaped less flat moved by at most 0.11 eV (10% of its mean size), but for one case whose new search missed the lowest heap, by 2.0 eV."], "members": [{"member": "2 atoms", "note": "Its own record lists doubts.", "PBEsol": 0.55, "r²SCAN+rVV10": 0.67, "RPBE": 0.7}, {"member": "3 atoms", "note": "A reacted structure lies 0.5 eV lower in PBEsol. Its own record lists doubts.", "PBEsol": 0.75, "r²SCAN+rVV10": 0.89, "RPBE": 0.96}, {"member": "4 atoms", "note": "Its own record lists doubts.", "PBEsol": 1.55, "r²SCAN+rVV10": 1.74, "RPBE": 1.69}, {"member": "5 atoms", "note": "Its own record lists doubts.", "PBEsol": 0.8, "r²SCAN+rVV10": 0.88, "RPBE": 0.88}, {"member": "6 atoms", "note": "A reacted structure lies 0.4 eV lower in PBEsol. Its own record lists doubts.", "PBEsol": 1.12, "r²SCAN+rVV10": 1.12, "RPBE": 1.13}], "agreement": {"margin": 0.05, "all methods": {"on_each_member's_sign": {"agree": 5, "disagree": 0}, "on_each_pair's_order": {"agree": 9, "disagree": 0, "too_close_to_tell": 1}}, "r²SCAN+rVV10 against PBEsol": {"on_each_member's_sign": {"agree": 5, "disagree": 0}, "on_each_pair's_order": {"agree": 9, "disagree": 0, "too_close_to_tell": 1}, "mean_difference": 0.106, "mean_absolute_difference_as_percent_of_the_mean_size": 11.1, "mean_absolute_difference_in_changes_between_members_as_percent_of_their_mean_size": 18.6}, "RPBE against PBEsol": {"on_each_member's_sign": {"agree": 5, "disagree": 0}, "on_each_pair's_order": {"agree": 9, "disagree": 0, "too_close_to_tell": 1}, "mean_difference": 0.118, "mean_absolute_difference_as_percent_of_the_mean_size": 12.4, "mean_absolute_difference_in_changes_between_members_as_percent_of_their_mean_size": 19.8}}}, {"quantity": "energy per atom over the bulk metal, in eV", "methods_and_checks": ["Slab DFT in our DFT code, on the lowest flat and heaped clusters that a search with learned potentials and DFT found. Each semilocal method relaxed those, and any hybrid's or VASP's values are single points. A positive binding is a gain. One that breaks or much stretches a bond of the slab counts as reacted, and is used only where no other was found, or where most clusters react. A cluster is heaped if an atom sits on top of others, or stands over 1.2 Å above one and clearly further from the slab, so an upright one counts. Any other is called flat, and can be tilted, puckered or even three-dimensional. Either may be a saddle. This method missed our own marks against measurements. In r²SCAN+rVV10, dimers' binding on metals had a median error of 47% (0.09 eV; always guessing the measured median gives 34%), too strong in 6 of 14, with the right sign in 10 of 11 changes over 0.1 eV. Lone atoms' binding, nearly all on metals, had a median error of 26% (0.53 eV; always guessing the measured median gives 15%), too strong in 21 of 26, with the right sign in 48 of 62 changes over 0.1 eV. Whether the flat cluster of six is the lower gave the observed wetting in 50 of 59 pairs, and wrongly said 'wets' in 9 and 'does not wet' in 0, while guessing that metals alone are wetted gets 50. No nitride, silica or passivated face was among these. The search can miss a form's lowest cluster, and the slab, its mesh or a sheet's cell can be too small. A search of twice the effort from another seed, on 25 random pairs whose surface mostly stays intact, ended over 0.1 eV lower for 8 of 129 structures and as much higher for 1 (by at most 1.2 eV, or 11% of that one's binding against free atoms). It found 6 forms that the first hadn't, and missed 3. With a denser mesh (and a metal one layer thicker) or a wider sheet, the binding per atom of 12 clusters of four against free atoms moved by at most 0.09 eV (2%). Heaped less flat moved by at most 0.11 eV (10% of its mean size), but for one case whose new search missed the lowest heap, by 2.0 eV."], "members": [{"member": "2 atoms", "note": "Its own record lists doubts.", "PBEsol": 1.34, "r²SCAN+rVV10": 1.33, "RPBE": 1.43}, {"member": "3 atoms", "note": "A reacted structure lies 0.5 eV lower in PBEsol. Its own record lists doubts.", "PBEsol": 1.18, "r²SCAN+rVV10": 1.15, "RPBE": 1.23}, {"member": "4 atoms", "note": "Its own record lists doubts.", "PBEsol": 0.9, "r²SCAN+rVV10": 0.84, "RPBE": 0.95}, {"member": "5 atoms", "note": "Its own record lists doubts.", "PBEsol": 0.88, "r²SCAN+rVV10": 0.83, "RPBE": 0.94}, {"member": "6 atoms", "note": "A reacted structure lies 0.4 eV lower in PBEsol. Its own record lists doubts.", "PBEsol": 0.82, "r²SCAN+rVV10": 0.79, "RPBE": 0.89}], "agreement": {"margin": 0.04, "all methods": {"on_each_member's_sign": {"agree": 5, "disagree": 0}, "on_each_pair's_order": {"agree": 8, "disagree": 0, "too_close_to_tell": 2}}, "r²SCAN+rVV10 against PBEsol": {"on_each_member's_sign": {"agree": 5, "disagree": 0}, "on_each_pair's_order": {"agree": 8, "disagree": 0, "too_close_to_tell": 2}, "mean_difference": -0.036, "mean_absolute_difference_as_percent_of_the_mean_size": 3.5, "mean_absolute_difference_in_changes_between_members_as_percent_of_their_mean_size": 9.0}, "RPBE against PBEsol": {"on_each_member's_sign": {"agree": 5, "disagree": 0}, "on_each_pair's_order": {"agree": 9, "disagree": 0, "too_close_to_tell": 1}, "mean_difference": 0.064, "mean_absolute_difference_as_percent_of_the_mean_size": 6.2, "mean_absolute_difference_in_changes_between_members_as_percent_of_their_mean_size": 7.5}}}, {"quantity": "heaped less flat, for the whole cluster (positive if flat is lower), in eV", "methods_and_checks": ["Slab DFT in our DFT code, on the lowest flat and heaped clusters that a search with learned potentials and DFT found. Each semilocal method relaxed those, and any hybrid's or VASP's values are single points. A positive binding is a gain. One that breaks or much stretches a bond of the slab counts as reacted, and is used only where no other was found, or where most clusters react. A cluster is heaped if an atom sits on top of others, or stands over 1.2 Å above one and clearly further from the slab, so an upright one counts. Any other is called flat, and can be tilted, puckered or even three-dimensional. Either may be a saddle. This method missed our own marks against measurements. In r²SCAN+rVV10, dimers' binding on metals had a median error of 47% (0.09 eV; always guessing the measured median gives 34%), too strong in 6 of 14, with the right sign in 10 of 11 changes over 0.1 eV. Lone atoms' binding, nearly all on metals, had a median error of 26% (0.53 eV; always guessing the measured median gives 15%), too strong in 21 of 26, with the right sign in 48 of 62 changes over 0.1 eV. Whether the flat cluster of six is the lower gave the observed wetting in 50 of 59 pairs, and wrongly said 'wets' in 9 and 'does not wet' in 0, while guessing that metals alone are wetted gets 50. No nitride, silica or passivated face was among these. The search can miss a form's lowest cluster, and the slab, its mesh or a sheet's cell can be too small. A search of twice the effort from another seed, on 25 random pairs whose surface mostly stays intact, ended over 0.1 eV lower for 8 of 129 structures and as much higher for 1 (by at most 1.2 eV, or 11% of that one's binding against free atoms). It found 6 forms that the first hadn't, and missed 3. With a denser mesh (and a metal one layer thicker) or a wider sheet, the binding per atom of 12 clusters of four against free atoms moved by at most 0.09 eV (2%). Heaped less flat moved by at most 0.11 eV (10% of its mean size), but for one case whose new search missed the lowest heap, by 2.0 eV."], "members": [{"member": "4 atoms", "note": "Its own record lists doubts.", "PBEsol": 2.36, "r²SCAN+rVV10": 2.43, "RPBE": 1.99}, {"member": "5 atoms", "note": "Its own record lists doubts.", "PBEsol": -0.12, "r²SCAN+rVV10": -0.18, "RPBE": -0.33}, {"member": "6 atoms", "note": "A reacted structure lies 0.4 eV lower in PBEsol. Its own record lists doubts.", "PBEsol": 0.41, "r²SCAN+rVV10": 0.35, "RPBE": 0.32}], "agreement": {"margin": 0.05, "all methods": {"on_each_member's_sign": {"agree": 3, "disagree": 0}, "on_each_pair's_order": {"agree": 3, "disagree": 0}}, "r²SCAN+rVV10 against PBEsol": {"on_each_member's_sign": {"agree": 3, "disagree": 0}, "on_each_pair's_order": {"agree": 3, "disagree": 0}, "mean_difference": -0.0167, "mean_absolute_difference_as_percent_of_the_mean_size": 6.6, "mean_absolute_difference_in_changes_between_members_as_percent_of_their_mean_size": 5.2}, "RPBE against PBEsol": {"on_each_member's_sign": {"agree": 3, "disagree": 0}, "on_each_pair's_order": {"agree": 3, "disagree": 0}, "mean_difference": -0.223, "mean_absolute_difference_as_percent_of_the_mean_size": 23.2, "mean_absolute_difference_in_changes_between_members_as_percent_of_their_mean_size": 11.3}}}]}